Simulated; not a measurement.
{"formula": "La4Ni2C5", "space_group": "Pmm2", "property": "plasma frequency and Fermi velocity", "method": {"name": "r²SCAN", "program": "The DFT code and BoltzTraP2 26.3.1", "known_error": "In our tests on 28 metals, its plasma frequencies missed the measured ones by 13% in the median and were mostly too high, most of all in the magnets Fe and FeSn, at 1.7 and 2.6 times the measured."}, "notes": ["BoltzTraP2 interpolated the bands from 210 irreducible k-points. The sums over the Fermi surface are at 300 K, without spin–orbit coupling. The plasma frequency is Drude's, unscreened. All electrons are taken to have one mean free path λ, which isn't calculated. Correlations that make electrons heavier are left out."], "values": {"plasma_frequency_eV": 2.11, "rms_fermi_velocity_1e5_m_per_s": 2.56, "resistivity_times_mean_free_path_1e-16_ohm_m2": 29.9, "lowest_plasma_frequency_eV": 1.67, "highest_plasma_frequency_eV": 2.6, "resistivity_times_mean_free_path_along_best_axis_1e-16_ohm_m2": 19.7, "resistivity_times_mean_free_path_along_worst_axis_1e-16_ohm_m2": 47.2}, "structure": {"cell": {"a": 4.008, "b": 12.161, "c": 3.828}, "sites": [["La", "1a", 0, 0, 0], ["La", "1d", 0.5, 0.5, 0.1954], ["La", "2g", 0, 0.293, 0.6827], ["Ni", "2h", 0.5, 0.1158, 0.5083], ["C", "1b", 0, 0.5, 0.7546], ["C", "2h", 0.5, 0.1637, 0.0088], ["C", "2h", 0.5, 0.2582, 0.1984]], "relaxed_in": "r²SCAN", "starting_structure": "a guess, made by putting other elements into another crystal's structure, and relaxing or resizing it with learned potentials"}, "ground_state": {"method": "r²SCAN", "program": "dft", "energy_above_hull_meV_per_atom": 51, "magnetic_order": "none"}, "notes_on_the_results": {"notes": ["The plasma frequency is 2.60 eV along a, 1.95 along c and 1.67 along b, with a root mean square of 2.11. On their own k-mesh, these sums have 0.44 states per eV and atom at the Fermi level.", "The resistivity times λ is 19.7 × 10⁻¹⁶ Ω m² along a, 35.3 along c and 47.2 along b, with a harmonic mean of 29.9."]}, "run_times": {"this_property": ["r²SCAN single point with band energies, 3 runs (11 atoms, 270 k-points): from 14 s (bands at 210 k-points) to 25 s (bands at 320 k-points) on 16 vCPUs (AMD EPYC), summing to 54 s.", "BoltzTraP2, band interpolation and Boltzmann transport, 2 runs (11 atoms): 3 s (5 bands, 88 irreducible k-points) and 3 s (6 bands, 210 irreducible k-points) on 4 vCPUs (AMD EPYC).", "Together these used 15 vCPU-minutes."]}}